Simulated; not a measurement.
{"property": "nucleation of a metal on a surface: a small cluster, flat against heaped", "metal": "Cu", "atoms": 4, "substrate": "α-cristobalite SiO₂(101) with 4.9 Si–CH₃ per nm²", "series": ["Cu clusters on α-cristobalite SiO₂(101) with 4.9 Si–CH₃ per nm², by the number of atoms", "Clusters of 4 atoms on α-cristobalite SiO₂(101) with 4.9 Si–CH₃ per nm², by the metal", "Clusters of 4 Cu atoms, by the substrate"], "slab": "The slab was cut from the bulk crystal, with two sheets of tetrahedra. Its lowest layers are held at the bulk's places, and their cut bonds are capped with H. Its top was annealed with the learned potential PET-MAD-S 1.6, and r²SCAN+rVV10 then chose among several forms. Its cell has 128 atoms.", "method": "Plane-wave PAW DFT, with a dipole correction, a 2×2 k-mesh and 0.03 eV of Gaussian smearing, from which the energies are extrapolated to none. r²SCAN+rVV10 (cutoff 570 eV) chose the structures. PBEsol (510 eV) and rev-vdW-DF2 (510 eV) relaxed those again wherever they give a value, with no wider search. All are on r²SCAN+rVV10's lattice. HSE06+D3(BJ) (510 eV) gives single points on r²SCAN+rVV10's structures. In the DFT code each final energy had a search for lower electronic states with collinear spins, which doesn't try every magnetic order. There is no spin–orbit, zero-point or thermal term, and no vibrations were calculated. The free atom is in each method's lowest state, which needn't be the real atom's.", "search": "The learned potentials PET-MAD-S v1.6.0 and PET-OMat-S v1.0.0 (with D3) and a third one relaxed 538 random, grown and altered starts, some of them as deep as the lone adatom, and any that split or came within 4.3 Å of its periodic image was dropped. r²SCAN+rVV10 at 450 eV on a 1×1 k-mesh shifted off Γ began to relax 24 of their low structures, and went on with 10, of which 4 had the full settings. A potential also chose some of the relaxations' steps, but every structure here ends on DFT's own forces (at most 0.06 eV/Å, or 0.08 in the other relaxed methods).", "definitions": "A cluster is heaped if an atom sits on top of others, or stands over 1.2 Å above one and clearly further from the slab, so an upright one counts. Any other is called flat, and can be tilted, puckered or even three-dimensional. Either may be a saddle. One under which a bond of the slab has parted counts apart, as reacted. Reactions, alloying and defects weren't searched for. But for their difference, the energies are of the lower of flat and heaped, and a positive binding is a gain.", "known_errors": "This method missed our own marks against measurements. In r²SCAN+rVV10, dimers' binding on metals had a median error of 47% (0.09 eV; always guessing the measured median gives 34%), too strong in 6 of 14, with the right sign in 10 of 11 changes over 0.1 eV. Lone atoms' binding, nearly all on metals, had a median error of 26% (0.53 eV; always guessing the measured median gives 15%), too strong in 21 of 26, with the right sign in 48 of 62 changes over 0.1 eV. Whether the flat cluster of six is the lower gave the observed wetting in 50 of 59 pairs, and wrongly said 'wets' in 9 and 'does not wet' in 0, while guessing that metals alone are wetted gets 50. No nitride, silica or passivated face was among these. A search of twice the effort from another seed, on 25 random pairs of this sort, ended over 0.1 eV lower for 8 of 129 structures and as much higher for 1 (by at most 1.2 eV, or 11% of that one's binding against free atoms). It found 6 forms that the first hadn't, and missed 3. With a denser mesh (and a metal one layer thicker) or a wider sheet, the binding per atom of 12 clusters of four against free atoms moved by at most 0.09 eV (2%). Heaped less flat moved by at most 0.11 eV (10% of its mean size), but for one case whose new search missed the lowest heap, by 2.0 eV.", "note": "Its flat form's atoms differ in height by 1.1 Å, so that form isn't a level layer.", "energies_eV": {"heaped less flat, for the whole cluster (positive if flat is lower)": {"r²SCAN+rVV10": -0.22, "PBEsol": -0.07, "rev-vdW-DF2": -0.22, "HSE06+D3(BJ)": -0.22}, "binding per atom, against lone adatoms": {"r²SCAN+rVV10": 1.56, "PBEsol": 1.67, "rev-vdW-DF2": 1.52, "HSE06+D3(BJ)": 1.41}, "binding of the last atom, against a lone adatom": {"r²SCAN+rVV10": 2.45, "PBEsol": 2.58, "rev-vdW-DF2": 2.28}, "energy per atom over the bulk metal": {"r²SCAN+rVV10": 2.1, "PBEsol": 2.06, "rev-vdW-DF2": 1.83}, "binding per atom, against free atoms": {"r²SCAN+rVV10": 2.04, "PBEsol": 2.02, "rev-vdW-DF2": 1.77, "HSE06+D3(BJ)": 1.65}, "binding against two clusters, of 2 and 2 atoms": {"r²SCAN+rVV10": 1.62, "PBEsol": 1.54, "rev-vdW-DF2": 1.19, "HSE06+D3(BJ)": 1.15}}, "agreement_on_the_sign": {"heaped less flat, for the whole cluster (positive if flat is lower)": "all 4 methods agree", "binding per atom, against lone adatoms": "all 4 methods agree"}, "structures_in_r²SCAN+rVV10": {"surface_cell_ang": [[12.86, 0.0], [-2.05, 12.69]], "flat": {"shape": "planar", "raised_atoms": 0, "distances_between_neighbours_ang": [2.24, 2.33, 2.34, 2.34, 2.35], "each_atom's_nearest_in_the_slab_ang": ["H 1.92, H 2.00, C 2.31", "H 2.12", "H 1.90, H 1.90, C 2.25", "H 2.44"], "heights_over_the_clean_slab's_highest_atom_but_H_ang": [1.05, 0.54, 0.85, 1.65], "largest_move_of_a_slab_atom_but_H_ang": 0.22, "bader_charge_e": 0.09, "atoms'_Hirshfeld_moments_muB": [0.0, 0.0, 0.0, 0.0], "moment_of_the_cell_muB": 0.0, "highest_filled_and_lowest_empty_level_on_the_mesh_from_the_vacuum_eV": [-4.14, -1.96], "binding_within_the_cluster_lifted_off_and_frozen_eV": 6.77, "binding_of_that_frozen_cluster_to_the_slab_eV": 1.17, "distance_to_its_periodic_image_ang": 9.2, "atoms_from_its_middle_ang": ["Cu -1.01 -0.50 0.03", "Cu 0.90 -1.78 -0.48", "Cu 0.97 0.53 -0.17", "Cu -0.86 1.76 0.63"], "nearest_slab_atoms_ang": ["H 2.75 0.58 -0.82", "H 1.58 1.93 -1.31", "H -2.00 -1.93 -0.78", "H -2.97 -0.43 -0.34", "H 0.57 -3.86 -0.29", "C 2.53 1.41 -1.54", "C -2.91 -1.33 -1.00", "H -1.53 3.58 -0.84", "O 2.21 -2.96 -2.76", "C 0.78 -4.64 -1.05", "O -1.51 0.20 -2.80", "H 3.31 2.16 -1.39", "Si 0.92 -3.95 -2.75", "H -3.75 -1.97 -0.73", "O -0.41 -3.12 -3.18", "Si -2.81 -0.76 -2.76"]}, "heaped": {"shape": "planar", "raised_atoms": 2, "distances_between_neighbours_ang": [2.22, 2.3, 2.34, 2.35, 2.44], "each_atom's_nearest_in_the_slab_ang": ["O 2.22, H 2.43", "O 2.04", "H 2.74", "H 3.01, H 3.08, H 3.33"], "heights_over_the_clean_slab's_highest_atom_but_H_ang": [-0.06, 0.03, 1.83, 1.97], "largest_move_of_a_slab_atom_but_H_ang": 0.3, "bader_charge_e": 0.05, "atoms'_Hirshfeld_moments_muB": [0.0, 0.0, 0.0, 0.0], "moment_of_the_cell_muB": 0.0, "highest_filled_and_lowest_empty_level_on_the_mesh_from_the_vacuum_eV": [-3.9, -2.36], "binding_within_the_cluster_lifted_off_and_frozen_eV": 6.75, "binding_of_that_frozen_cluster_to_the_slab_eV": 1.41, "distance_to_its_periodic_image_ang": 9.7, "atoms_from_its_middle_ang": ["Cu -1.70 0.66 -1.00", "Cu 0.40 -0.59 -0.91", "Cu -0.42 0.42 0.89", "Cu 1.72 -0.50 1.02"], "nearest_slab_atoms_ang": ["O 0.65 -1.63 -2.65", "O -2.99 1.40 -2.66", "H -3.72 -0.62 -0.58", "H -1.05 -2.61 -0.24", "H 1.16 1.97 -0.73", "Si -0.65 -2.67 -2.67", "H 3.65 -0.03 -1.23", "O 1.80 0.64 -3.29", "C -4.63 -0.14 -0.97", "H 0.00 3.18 -1.24", "C -0.82 -3.38 -0.98", "O -0.59 1.60 -3.70", "Si 1.65 -0.90 -3.73", "Si -4.37 0.49 -2.68", "Si -2.07 2.24 -3.73", "H -4.88 0.67 -0.29", "O -1.96 -1.83 -3.12", "H 0.12 -3.86 -0.69", "H 4.36 -1.55 -0.72"]}}, "states_in_HSE06+D3(BJ)": {"flat": {"moment_of_the_cell_muB": 0.0, "highest_filled_and_lowest_empty_level_on_the_mesh_from_the_vacuum_eV": [-4.19, -1.59]}, "heaped": {"moment_of_the_cell_muB": 0.0, "highest_filled_and_lowest_empty_level_on_the_mesh_from_the_vacuum_eV": [-3.97, -1.96]}, "clean slab": {"band_edges_from_the_vacuum_on_a_2x2_mesh_through_Gamma_eV": [-8.12, -0.72]}, "D3's_part_of_heaped_less_flat_which_can_jump_with_coordination_eV": -0.01}, "lone_adatom": {"binding_against_the_free_atom_eV": {"r²SCAN+rVV10": 0.48, "PBEsol": 0.35, "rev-vdW-DF2": 0.26, "HSE06+D3(BJ)": 0.24}, "in_r²SCAN+rVV10": {"each_atom's_nearest_in_the_slab_ang": ["O 2.10"], "heights_over_the_clean_slab's_highest_atom_but_H_ang": [0.25], "largest_move_of_a_slab_atom_but_H_ang": 0.11, "bader_charge_e": 0.03, "atoms'_Hirshfeld_moments_muB": [0.8], "moment_of_the_cell_muB": 1.0, "highest_filled_and_lowest_empty_level_on_the_mesh_from_the_vacuum_eV": [-3.98, -2.46]}}, "free_atom's_unpaired_electrons": {"r²SCAN+rVV10": 1.0, "PBEsol": 1.0, "rev-vdW-DF2": 1.0, "HSE06+D3(BJ)": 1.0}, "bulk_metal_cohesive_energy_eV": {"r²SCAN+rVV10": 4.14, "PBEsol": 4.08, "rev-vdW-DF2": 3.6}, "clean_slab_in_r²SCAN+rVV10": {"band_edges_from_the_vacuum_on_a_2x2_mesh_through_Gamma_eV": [-7.33, -0.64]}, "other_runs": "Those of the lone adatom, the clean slab and the other references are in this pair's record of two atoms, and each smaller cluster's in its own.", "run_times": ["relaxations with a learned potential, and not DFT, 5 runs (132 atoms): 1 to 22 s each on one shared H100.", "search for a cluster's structures on the learned potential PET-MAD-S v1.6.0 (132 atoms): 1,034 s on 8 vCPUs (AMD EPYC).", "search for a cluster's structures on the learned potential PET-OMat-S v1.0.0 (132 atoms): 1,357 s on 8 vCPUs (AMD EPYC).", "r²SCAN+rVV10 points of a first look at a cluster, in the DFT code, 7 runs (132 atoms): 134 to 379 s each on 8 vCPUs (AMD EPYC, AMD EPYC 9755, Intel Xeon).", "r²SCAN+rVV10 points of a first look at a cluster (first steps chosen on PET-MAD-S v1.6.0, corrected to them), in the DFT code, 11 runs (132 atoms): 132 to 337 s each on 8 vCPUs (AMD EPYC, AMD EPYC 9755, Intel Xeon).", "r²SCAN+rVV10 points of a first look at a cluster (first steps chosen on PET-OMat-S v1.0.0, corrected to them), in the DFT code, 6 runs (132 atoms): 151 to 257 s each on 8 vCPUs (AMD EPYC, AMD EPYC 9755, Intel Xeon).", "r²SCAN+rVV10 points that relax a cluster, in the DFT code, 5 runs (132 atoms): 82 to 1,157 s each on 8 vCPUs (AMD EPYC, AMD EPYC 9755, Intel Xeon).", "r²SCAN+rVV10 points that relax a cluster (first steps chosen on PET-OMat-S v1.0.0, corrected to them), in the DFT code, 2 runs (132 atoms): 259 to 456 s each on 8 vCPUs (AMD EPYC, Intel Xeon).", "r²SCAN+rVV10 points that relax a cluster (first steps chosen on PET-MAD-S v1.6.0, corrected to them), in the DFT code, 3 runs (132 atoms): 50 to 91 s each on 8 vCPUs (AMD EPYC, Intel Xeon).", "r²SCAN+rVV10 points that relax a cluster, with the search for lower states, in the DFT code, 2 runs (132 atoms): 439 to 1,114 s each on 16 vCPUs (AMD EPYC, Intel Xeon).", "r²SCAN+rVV10 points that relax a cluster, with the search for lower states (first steps chosen on PET-MAD-S v1.6.0, corrected to them), in the DFT code, 2 runs (132 atoms): 387 to 923 s each on 16 vCPUs (AMD EPYC, Intel Xeon).", "search for a cluster's structures at the lone adatom's depth, on the learned potential PET-MAD-S v1.6.0 (132 atoms): 341 s on 16 vCPUs (AMD EPYC).", "search for a cluster's structures at the lone adatom's depth, on the learned potential PET-OMat-S v1.0.0 (132 atoms): 233 s on 16 vCPUs (AMD EPYC).", "PBEsol points that relax a cluster, with the search for lower states, in the DFT code (132 atoms): 205 s on 16 vCPUs (AMD EPYC).", "rev-vdW-DF2 points that relax a cluster, with the search for lower states, in the DFT code (132 atoms): 895 s on 16 vCPUs (Intel Xeon).", "HSE06+D3(BJ) single point of a cluster on its slab, with the search for lower states, in the DFT code, 2 runs (132 atoms): 1,521 to 2,344 s each on 32 vCPUs (AMD EPYC 9755, Intel Xeon).", "r²SCAN+rVV10 single points of a cluster lifted off its slab, with the search for lower states, in the DFT code, 2 runs (4 atoms): 91 to 128 s each on 8 vCPUs (AMD EPYC, Intel Xeon).", "PBEsol points that relax a cluster, with the search for lower states (first steps chosen on PET-MAD-S v1.6.0, corrected to them), in the DFT code (132 atoms): 233 s on 16 vCPUs (Intel Xeon).", "rev-vdW-DF2 points that relax a cluster, with the search for lower states (first steps chosen on PET-MAD-S v1.6.0, corrected to them), in the DFT code (132 atoms): 540 s on 16 vCPUs (Intel Xeon)."]}